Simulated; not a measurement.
{"reaction": "In(CH3O)F2 + CH3OH → In(CH3O)2F + HF", "what": "Protolysis in the gas: the CH3O of CH3OH takes the place of F on In, and that leaves with its H.", "about": "One reaction of two uncharged molecules in the gas. The first is a precursor for atomic layer or chemical vapour deposition, a fragment of one or the product of its earlier exchanges, and the other a co-reactant, etchant, by-product or radical that it may meet. Such reactions run where doses overlap, and are only analogues of those on a surface. The reaction was listed by rule, so the same pair may react faster in another way, and its molecules may never have been made. Each is taken as a monomer, though some, such as BH3 and many of Al's, dimerise. Formulas show which atoms are joined, and no multiple bonds.", "method": {"program": "PySCF 2.15.1, in Gaussian basis sets with density fitting. Elements beyond Kr have scalar-relativistic core potentials, and lighter ones no relativity.", "search": "The learned potential OrbMol-v2 searched each molecule's shapes, conformers and spins. It sought the path from random guesses with the bonds half made, and by drawing the free molecules together, and followed each saddle down on both sides. Isomers of one complex are taken to interconvert freely.", "structures": "The lowest few forms of each molecule and the lowest path's saddles were relaxed in ωB97X-D3(BJ), in def2-TZVP with def2-SVP on C and H. So were that path's intermediates, and the reactants' complex and the deepest one where the potential binds them by over 34 kJ/mol, in one whole spin. That functional also gave the harmonic vibrations (by finite differences), the dipoles, the Mayer bond orders and the Hirshfeld charges, whose free atoms are spherical, spin-restricted Hartree–Fock ones.", "energies": "Single points on those structures in def2-TZVPD, with no counterpoise correction. ωB97M-V is the main method, and each molecule has the spin that is lowest in it. Open shells are unrestricted, and so is a singlet saddle, pair's complex or molecule with a partly filled d shell, where ωB97X-D3(BJ) finds that lower. Those states were tested for stability only in that functional, from which the others start. The d⁰ molecules of Cr, Ru and Os were tested too, unless a doubt says otherwise, but are taken as open shells only where all four functionals prefer that by 8 kJ/mol or more, since exact exchange favours it. Other singlet molecules are restricted and untested. r²SCAN has no exact exchange, and usually puts barriers too low. Spin–orbit coupling is left out, but for the levels of free O, OH and halogen atoms, which are from separate first-order PBE0 runs in our DFT code.", "CCSD(T)": "On restricted Hartree–Fock orbitals with a frozen core, in def2-TZVPP, plus MP2's change on going to def2-QZVPP. It isn't extrapolated to a complete basis. Transition metals' outer s and p shells, and the d shells of Ga to Br and In to I, are correlated in these valence bases with no counterpoise correction, which overbinds their saddles and complexes (by up to 26 kJ/mol, or 39%, in a few tests in MP2).", "thermal_terms": "Ideal gases at 1 bar, of rigid rotors with unscaled harmonic vibrations, each in one conformer. The entropy of modes under about 100 cm⁻¹ is damped by Grimme's formula. All the methods share these terms.", "rates": "Transition-state theory from the free reactants over each saddle, with Eckart's tunnelling. That is in series with their meeting, as hard spheres 5 Å across, and with the products' parting, by detailed balance with such a meeting (or for a single product, with its falling apart at kT/h). They're forward rates, in the limit of high pressure, with any complex in a steady state. An error of 10 kJ/mol changes one eightfold at 300 °C. The shared entropies' error can be tenfold too, and isn't in the spread."}, "known_errors": ["Against measurements on small molecules, ωB97M-V missed three of our five marks. Its reaction enthalpies are off by 7 kJ/mol on average (8%) in 27 cases with no transition metal, which passed, and by 20 (24%) in 14 with one, which missed. Its 16 rates of abstraction are off threefold on average, which passed. Its 12 other rates are off twentyfold, and their changes between like cases by 106%, which missed. The worst are its only two of transition metals: Ti(NMe2)4 with NH3 is ten million times too slow, for no known reason, and Fe(CO)4 with H2, which changes spin, 20,000 times too fast. Its 20 activation energies are off by 7 kJ/mol (42%), which missed. In that order CCSD(T), which lacks that Ti case, is off by 6%, 16%, elevenfold, eightfold and 21%. Four more cases have no calculated rate. Nearly all the rates are of silanes and germanes, and none is of Mo, W, Ru, Rh or Ir, nor of an exchange between centres, a silylation, an addition to an oxo or a transfer of O.", "In 47 random cases with a rate, most of them small, a separate search from other random starts gave one over ten times higher in 1 (2%), by 300,000 times, and over ten times lower in 2.", "DFT refines only the potential's lowest saddle for a stage, unless that fails. "], "molecules": {"In(CH3O)F2": {"spin": "singlet", "reacting_bonds": ["In–F 1.94 Å, order 0.86"], "charges_e": ["In +0.92"], "dipole_D": 2.43, "symmetry_number": 1}, "CH3OH": {"spin": "singlet", "reacting_bonds": ["H–O 0.96 Å, order 0.98"], "dipole_D": 1.78, "symmetry_number": 1}, "In(CH3O)2F": {"spin": "singlet", "reacting_bonds": ["In–O 1.95 Å, order 1.01"], "charges_e": ["In +0.86"], "dipole_D": 0.17, "symmetry_number": 2}, "HF": {"spin": "singlet", "reacting_bonds": ["H–F 0.93 Å, order 0.97"], "dipole_D": 1.9, "symmetry_number": 1}}, "reaction_enthalpy_at_298_K_kJ_mol": {"ωB97M-V": 28.1, "PW6B95-D3(BJ)": 28.0, "PBE0-D3(BJ)": 26.3, "r²SCAN-D4": 27.7, "CCSD(T)": 19.9, "range": "8.2 kJ/mol, 32% of their mean size", "signs": "agree"}, "of_which_zero_point_kJ_mol": -6.7, "reaction_entropy_at_298_K_J_mol_K": -24.1, "ωB97M-V_reaction_free_energy_at_1_bar_kJ_mol": {"100 °C": 37.7, "200 °C": 40.9, "300 °C": 44.0, "400 °C": 47.1}, "paths": [{"whole_spin": "singlet", "tries": 80, "path": "The lowest found. A lower one may exist.", "stages": [{"no_barrier": "On the potential the free products can fall together into the reactants' complex with no barrier. ωB97X-D3(BJ) single points at 21 places on that approach, from +1 to -142 kJ/mol over those molecules in their lowest spins, show none over 4 kJ/mol, though one between two of them wouldn't show, and that functional and basis tend to bind more than ωB97M-V does."}], "lowest_complexes_found": [{"what": "the reactants' complex", "enthalpy_over_the_free_reactants_at_298_K_kJ_mol": {"ωB97M-V": -97.3, "PW6B95-D3(BJ)": -90.4, "PBE0-D3(BJ)": -91.1, "r²SCAN-D4": -96.7, "range": "6.9 kJ/mol, 7% of their mean size", "signs": "agree"}, "entropy_at_298_K_J_mol_K": -149.2, "parting": ["In–F 1.97 Å, order 0.77", "H–O 0.97 Å, order 0.93"], "forming": ["In–O 2.25 Å, order 0.33", "H–F 2.35 Å, order 0.03"], "charge_on_the_first_reactants_atoms_e": -0.23}]}], "rates": {"no_saddle": "The methods enter only by the reaction's free energy, so their agreement says nothing of the rate's error.", "°C": [100, 200, 300, 400], "log10_rate_constant_cm3_per_molecule_and_s": {"ωB97M-V": [-14.6, -13.7, -13.2, -12.8], "PW6B95-D3(BJ)": [-14.5, -13.7, -13.2, -12.8], "PBE0-D3(BJ)": [-14.3, -13.5, -13.0, -12.7], "r²SCAN-D4": [-14.5, -13.7, -13.2, -12.8], "CCSD(T)": [-13.4, -12.8, -12.4, -12.2], "range": [1.2, 0.9, 0.8, 0.6]}, "ωB97M-V_log10_chance_per_collision": [-5.2, -4.4, -3.9, -3.6], "ωB97M-V_limited_at_300_°C_by": "the products' parting, so this is only a ceiling, and the need to line up can make the real rate far lower"}, "run_times": ["search over shapes, conformers and spins, with the learned potential OrbMol-v2, 4 runs (2 to 12 atoms): 12 to 38 s each on 4 vCPUs (AMD EPYC).", "ωB97X-D3(BJ) relaxations and vibrations, and single points in four functionals, in PySCF, 2 runs (8 to 12 atoms): 164 to 634 s each on 8 vCPUs (AMD EPYC).", "ωB97X-D3(BJ) relaxations and vibrations, and single points in four functionals, in PySCF, 2 runs (2 to 6 atoms): 10 to 31 s each on 4 vCPUs (AMD EPYC).", "search for a reaction's path, with the learned potential OrbMol-v2 (14 atoms): 330 s on 16 vCPUs (AMD EPYC).", "ωB97X-D3(BJ) single points along a path, in PySCF (14 atoms): 368 s on 8 vCPUs (AMD EPYC).", "ωB97X-D3(BJ) relaxation of a complex, its vibrations, and single points in four functionals, in PySCF (14 atoms): 856 s on 8 vCPUs (AMD EPYC).", "CCSD(T) in a triple-zeta basis, and MP2 in that and a quadruple-zeta one, in PySCF (8 atoms): 283 s on 8 vCPUs (AMD EPYC).", "CCSD(T) in a triple-zeta basis, and MP2 in that and a quadruple-zeta one, in PySCF, 2 runs (2 to 6 atoms): 4 to 21 s each on 4 vCPUs (AMD EPYC).", "CCSD(T) in a triple-zeta basis, and MP2 in that and a quadruple-zeta one, in PySCF (12 atoms): 979 s on 16 vCPUs (AMD EPYC)."]}